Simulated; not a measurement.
{"material": "I4₁/amd YVO₄(100) on P6₃/mmc SrCuAs(0001)", "family": "junctions of semiconductors and insulators", "design": {"substrate": "SrCuAs", "film": "YVO4", "fit": 1}, "method": "One abrupt interface between two stoichiometric slabs in vacuum, at 0 K, with the film strained to the substrate. Indices are on the axes of each space group's standard setting. Each crystal was relaxed beforehand in r²SCAN+rVV10 in VASP. The learned potential PET-MAD ranked its faces and endings, and with D3 chose the arrangement, and but for magnetic metals and some other magnets set the film's thinning and inner displacements and each slab's far face, which DFT holds as they are. r²SCAN+rVV10 in our DFT code (PAW, 480 eV, dipole correction) relaxed up to 6 Å on each side of the interface, and the same atoms of each slab alone, for up to three pairs of endings. The values are those of the pair with the highest work of separation less the cost of its two cuts, which is the potential's less what the bare slabs gain in DFT. Band edges are those of the unstrained bulk crystals in HSE06, plus any spin–orbit shift from r²SCAN in VASP, lined up by the atoms' potentials in each slab's middle, and followed to the interface along any field there.", "check_against_measurements": {"summary": "The valence offsets were compared with published measurements on 103 pairs, whatever face was measured, and the conduction offsets on 40, many of them derived from measured gaps. They were 0.91 and 0.93 eV off (root mean square). Half of the valence offsets were within 0.38 eV, but 19 missed by over 1 eV, and the worst by 3.9 eV. Sorted afterwards, those with a face that is said to be made neutral by a partly filled plane, or with a warning of a field, did no better than predicting no change, and those with a gap of over 6 eV were about 1.2 eV off. The work and the dipole are unchecked. About a fifth of the library was added after this comparison: most of its magnets, ordered alloys and semimetals, every crystal of over 24 atoms, and those with Pr, Nd or a noble gas.", "properties": {"valence offset": {"bar": "missed, with a mean error in a change of 0.92 eV, against a bar of 0.35 and 1.76 for predicting no change", "least_change_taken_as_resolved": "0.95 eV"}, "conduction offset": {"bar": "missed, with a mean error in a change of 0.70 eV, against a bar of 0.35 and 1.42 for predicting no change", "least_change_taken_as_resolved": "0.95 eV"}}}, "known_limit": "Our DFT code often warns that a k-mesh, which is shifted off Γ, lacks the crystal's symmetry. For 107 bulk crystals with that warning, the HSE06 gaps were within 0.1 eV of VASP's. Its effect on the slabs is untested.", "warnings": ["Nothing tests how far the two crystals would react in time, or whether this interface could be grown. Other faces, endings or oxygen contents can give very different values."], "caution": "Some of these results are doubtful; see the notes after them.", "substrate": {"formula": "SrCuAs", "space_group": "P6_3/mmc", "lattice_lengths_A": [4.242, 4.242, 8.512], "face": "(0001)", "cells_in_the_ending": 2, "outer_planes_before_relaxing": "Sr, Cu₂As₂ at 2.1 Å", "on_the_relaxed_bare_face": "each element's outermost atom lies at a depth of 0.0 Å for Sr, 1.6 Å for As and 1.7 Å for Cu", "hse06_gap_eV": 0.52, "r2scan_rvv10_gap_without_spin_orbit_coupling_eV": 0.11, "spin_orbit_coupling_included": true, "bare_ionisation_energy_eV": 1.93, "bare_electron_affinity_eV": 1.4}, "film": {"formula": "YVO4", "space_group": "I4_1/amd", "lattice_lengths_A": [7.104, 7.104, 6.284], "face": "(100)", "cells_in_the_ending": 1, "outer_planes_before_relaxing": "O₂, Y₂V₂O₄ at 1.3 Å, O₂ at 2.6 Å", "on_the_relaxed_bare_face": "each element's outermost atom lies at a depth of 0.0 Å for O, 1.2 Å for V and 1.3 Å for Y", "note": "The lattice lengths are the unstrained crystal's, and the bare levels the strained film's.", "hse06_gap_eV": 4.45, "r2scan_rvv10_gap_without_spin_orbit_coupling_eV": 3.3, "spin_orbit_coupling_included": true, "bare_ionisation_energy_eV": 8.61, "bare_electron_affinity_eV": 4.16}, "fit": "2 cells of YVO₄(100) on 6 of SrCuAs(0001), with [010] along [01-10], in 93.5 Å² and 252 atoms; the film is strained by +3.4% and +1.3% in the plane and −0.9% along its normal", "values": {"valence_offset_eV": -4.3, "conduction_offset_eV": -0.37, "work_of_separation_J_per_m2": 0.92, "shortest_distance_across_A": 2.48, "interface_dipole_eV": 2.38, "alignment": "staggered (type II), with the lower conduction edge in YVO₄ and the higher valence edge in SrCuAs"}, "standard_errors": {"valence_offset_eV": 0.2, "conduction_offset_eV": 0.2, "interface_dipole_eV": 0.2}, "definitions": {"valence_offset_eV": "The film's valence edge less the substrate's.", "conduction_offset_eV": "The film's conduction edge less the substrate's.", "work_of_separation_J_per_m2": "The energy to part the interface into two relaxed slabs, with the film still strained.", "shortest_distance_across_A": "The shortest distance between an atom of the substrate and one of the film.", "interface_dipole_eV": "How far joining raises the film's levels against the substrate's, from where a common vacuum level puts them.", "standard_errors": "Rough allowances for tied endings, a field in a slab, charge in r²SCAN's bands or a semimetal's gap on the k-mesh. They aren't statistical, and leave out the method's own error."}, "search": ["the learned potential PET-MAD, with D3's dispersion, relaxed 32 placings, and has a work of separation of 1.07 J/m² for this one", "SrCuAs(0001) is made neutral by a partly filled outer plane, and ends, before relaxing and in 2 cells of its face, in Sr, Cu₂As₂ at 2.1 Å", "YVO₄ ends, before relaxing and in one cell of its face, in O₂, Y₂V₂O₄ at 1.3 Å, O₂ at 2.6 Å"], "other_endings": [], "bonding": "shortest distance across 2.48 Å (O–Sr, the film's atom first); contacts within 1.17 times their covalent radii and 0.7 Å of both atoms' shortest: O–Sr 8.6 per nm² at 2.48–2.81 Å", "structure": {"cell_A": [[-6.363, -3.674, 0.0], [6.363, -11.021, 0.0], [0.0, 0.0, 60.48]], "symbols": "Sr Cu As Cu As Sr Sr Cu As Cu As Sr Sr Cu As Cu As Sr Sr Cu As Cu As Sr Sr Cu As Cu As Sr Sr Cu As Cu As Sr Sr Cu As Cu As Sr Sr Cu As Cu As Sr Sr Cu As Cu As Sr Sr Cu As Cu As Sr Sr Cu As Cu As Sr Sr Cu As Cu As Sr Sr Cu As Cu As Sr Sr Cu As Cu As Sr Sr Cu As Cu As Sr Sr Cu As Cu As Sr Sr Cu As Cu As Sr Sr Cu As Cu As Sr O O Y Y V V O O O O O O O O Y Y V V O O O O O O O O Y Y V V O O O O O O O O Y Y V V O O O O O O O O Y Y V V O O O O O O O O Y Y V V O O O O O O O O Y Y V V O O O O O O O O Y Y V V O O O O O O O O Y Y V V O O O O O O O O Y Y V V O O O O O O O O Y Y V V O O O O O O O O Y Y V V O O O O O O", "substrate_atoms": 108, "positions_from_the_learned_potential_A": [[-2.06, -10.98, 6.93], [-0.06, -4.93, 8.62], [2.1, -6.14, 8.61], [-2.07, -8.54, 8.76], [0.01, -9.79, 8.75], [4.23, -7.35, 10.83], [0.01, -7.34, 10.79], [2.12, -6.12, 12.92], [-0.0, -4.9, 12.92], [-0.0, -9.8, 12.92], [-2.12, -8.57, 12.92], [-2.12, -11.02, 15.05], [-0.0, -7.35, 15.05], [-0.0, -4.9, 17.18], [2.12, -6.12, 17.18], [-2.12, -8.57, 17.18], [-0.0, -9.8, 17.18], [-2.12, -11.02, 19.3], [-0.0, -7.35, 19.3], [2.12, -6.12, 21.43], [-0.0, -4.9, 21.43], [-0.0, -9.8, 21.43], [-2.12, -8.57, 21.43], [-2.12, -11.02, 23.56], [-0.0, -7.35, 23.56], [-0.0, -4.9, 25.69], [2.12, -6.12, 25.69], [-2.12, -8.57, 25.69], [-0.0, -9.8, 25.69], [4.23, -7.36, 27.86], [0.0, -7.34, 27.81], [2.17, -6.09, 29.99], [0.01, -4.91, 29.96], [-0.05, -9.82, 29.83], [-2.12, -8.58, 29.96], [-0.02, -7.38, 31.81], [-4.18, -7.31, 6.93], [-2.18, -1.26, 8.62], [-0.03, -2.46, 8.61], [-4.19, -4.87, 8.76], [-2.11, -6.12, 8.75], [2.11, -3.68, 10.83], [-2.11, -3.67, 10.79], [-0.0, -2.45, 12.92], [-2.12, -1.22, 12.92], [-2.12, -6.12, 12.92], [-4.24, -4.9, 12.92], [2.12, -3.67, 15.05], [-2.12, -3.67, 15.05], [-2.12, -1.22, 17.18], [-0.0, -2.45, 17.18], [-4.24, -4.9, 17.18], [-2.12, -6.12, 17.18], [2.12, -3.67, 19.3], [-2.12, -3.67, 19.3], [-0.0, -2.45, 21.43], [-2.12, -1.22, 21.43], [-2.12, -6.12, 21.43], [-4.24, -4.9, 21.43], [2.12, -3.67, 23.56], [-2.12, -3.67, 23.56], [-2.12, -1.22, 25.69], [-0.0, -2.45, 25.69], [-4.24, -4.9, 25.69], [-2.12, -6.12, 25.69], [2.1, -3.69, 27.87], [-2.11, -3.65, 27.85], [0.03, -2.43, 30.02], [-2.11, -1.22, 30.18], [-2.16, -6.17, 29.84], [-4.25, -4.89, 29.8], [-2.18, -3.85, 31.89], [0.06, -14.66, 6.93], [2.06, -8.61, 8.62], [4.22, -9.81, 8.61], [0.06, -12.21, 8.76], [2.13, -13.46, 8.75], [6.35, -11.03, 10.83], [2.13, -11.01, 10.79], [4.24, -9.8, 12.92], [2.12, -8.57, 12.92], [2.12, -13.47, 12.92], [-0.0, -12.25, 12.92], [0.0, 0.0, 15.05], [2.12, -11.02, 15.05], [2.12, -8.57, 17.18], [4.24, -9.8, 17.18], [-0.0, -12.25, 17.18], [2.12, -13.47, 17.18], [0.0, 0.0, 19.3], [2.12, -11.02, 19.3], [4.24, -9.8, 21.43], [2.12, -8.57, 21.43], [2.12, -13.47, 21.43], [-0.0, -12.25, 21.43], [0.0, 0.0, 23.56], [2.12, -11.02, 23.56], [2.12, -8.57, 25.69], [4.24, -9.8, 25.69], [-0.0, -12.25, 25.69], [2.12, -13.47, 25.69], [6.34, -11.03, 27.89], [2.15, -11.03, 27.85], [4.31, -9.77, 30.02], [2.11, -8.55, 29.88], [2.09, -13.48, 29.93], [0.02, -12.24, 29.82], [2.04, -10.87, 31.89], [-1.87, -7.88, 53.55], [1.67, -6.65, 53.55], [-0.54, -2.84, 52.24], [-2.85, -6.18, 52.24], [-4.46, -3.38, 52.37], [1.08, -5.64, 52.37], [-2.75, -3.69, 52.42], [-0.63, -5.32, 52.42], [-5.04, -5.02, 52.42], [1.66, -4.0, 52.42], [1.64, -6.59, 51.01], [-1.84, -7.93, 51.01], [-0.26, -3.31, 50.09], [-3.12, -5.7, 50.09], [-2.09, -7.48, 48.81], [-1.29, -1.53, 48.81], [0.31, -4.29, 48.79], [-3.69, -4.71, 48.79], [1.99, -4.56, 48.79], [-5.38, -4.45, 48.79], [-0.3, -5.89, 48.79], [-3.08, -3.12, 48.79], [-3.12, -5.68, 47.5], [-0.26, -3.33, 47.5], [-1.86, -7.92, 46.59], [1.66, -6.6, 46.59], [-0.51, -2.88, 45.28], [-2.87, -6.13, 45.28], [-4.46, -3.37, 45.28], [1.07, -5.64, 45.28], [-2.76, -3.66, 45.28], [-0.62, -5.34, 45.28], [-5.06, -4.96, 45.28], [1.67, -4.05, 45.28], [1.65, -6.6, 43.98], [-1.85, -7.92, 43.98], [-0.27, -3.33, 43.06], [-3.11, -5.68, 43.06], [-2.1, -7.47, 41.76], [-1.28, -1.54, 41.76], [0.32, -4.29, 41.76], [-3.7, -4.72, 41.76], [2.01, -4.58, 41.76], [-5.39, -4.43, 41.76], [-0.29, -5.88, 41.76], [-3.1, -3.13, 41.76], [-3.12, -5.68, 40.45], [-0.26, -3.33, 40.45], [-1.86, -7.92, 39.54], [1.66, -6.6, 39.54], [-0.51, -2.9, 38.31], [-2.88, -6.12, 38.33], [-4.46, -3.38, 38.26], [1.07, -5.63, 38.26], [-2.78, -3.65, 38.25], [-0.61, -5.37, 38.26], [-5.08, -4.97, 38.21], [1.69, -4.04, 38.21], [1.61, -6.64, 36.94], [-1.81, -7.89, 36.93], [-0.28, -3.45, 35.96], [-3.12, -5.65, 36.02], [-2.21, -7.45, 34.88], [-1.23, -1.57, 34.83], [0.29, -4.32, 34.59], [-3.72, -4.72, 34.7], [2.01, -4.63, 34.61], [-5.42, -4.41, 34.7], [-0.28, -5.96, 34.34], [-3.11, -3.1, 34.43], [-3.12, -5.71, 33.46], [-0.3, -3.23, 33.43], [1.31, -13.39, 53.55], [-1.51, -1.14, 53.55], [2.64, -8.35, 52.24], [0.33, -11.69, 52.24], [-1.28, -8.89, 52.37], [4.26, -11.15, 52.37], [0.43, -9.2, 52.42], [2.55, -10.83, 52.42], [-1.86, -10.53, 52.42], [4.84, -9.51, 52.42], [-1.55, -1.08, 51.01], [1.34, -13.44, 51.01], [2.92, -8.82, 50.09], [0.06, -11.21, 50.09], [1.09, -12.99, 48.81], [1.89, -7.04, 48.81], [3.49, -9.8, 48.79], [-0.51, -10.23, 48.79], [5.18, -10.07, 48.79], [-2.19, -9.96, 48.79], [2.88, -11.4, 48.79], [0.1, -8.63, 48.79], [0.06, -11.19, 47.5], [2.92, -8.84, 47.5], [1.32, -13.43, 46.59], [-1.52, -1.09, 46.59], [2.67, -8.39, 45.28], [0.31, -11.64, 45.28], [-1.28, -8.88, 45.28], [4.25, -11.15, 45.28], [0.42, -9.17, 45.28], [2.56, -10.85, 45.28], [-1.88, -10.47, 45.28], [4.86, -9.56, 45.28], [-1.53, -1.09, 43.98], [1.33, -13.43, 43.98], [2.91, -8.84, 43.06], [0.07, -11.19, 43.06], [1.08, -12.98, 41.76], [1.9, -7.05, 41.76], [3.5, -9.8, 41.76], [-0.52, -10.23, 41.76], [5.19, -10.09, 41.76], [-2.21, -9.94, 41.76], [2.89, -11.39, 41.76], [0.08, -8.64, 41.76], [0.06, -11.19, 40.45], [2.92, -8.84, 40.45], [1.32, -13.43, 39.54], [-1.52, -1.09, 39.54], [2.68, -8.41, 38.32], [0.3, -11.62, 38.32], [-1.28, -8.89, 38.26], [4.27, -11.15, 38.25], [0.41, -9.16, 38.26], [2.58, -10.88, 38.24], [-1.89, -10.48, 38.21], [4.88, -9.55, 38.2], [-1.55, -1.15, 36.93], [1.35, -13.37, 36.95], [2.9, -8.89, 36.01], [0.07, -11.07, 35.97], [0.99, -12.98, 34.88], [1.99, -7.08, 34.89], [3.48, -9.83, 34.69], [-0.51, -10.22, 34.59], [5.19, -10.12, 34.67], [-2.22, -9.93, 34.61], [2.89, -11.46, 34.45], [0.05, -8.57, 34.3], [0.1, -11.3, 33.43], [2.87, -8.86, 33.45]], "relaxed_positions_A": [[-2.06, -10.98, 6.93], [-0.06, -4.93, 8.62], [2.1, -6.14, 8.61], [-2.07, -8.54, 8.76], [0.01, -9.79, 8.75], [4.23, -7.35, 10.83], [0.01, -7.34, 10.79], [2.12, -6.12, 12.92], [0.0, -4.9, 12.92], [0.0, -9.8, 12.92], [-2.12, -8.57, 12.92], [-2.12, -11.02, 15.05], [0.0, -7.35, 15.05], [0.0, -4.9, 17.18], [2.12, -6.12, 17.18], [-2.12, -8.57, 17.18], [0.0, -9.8, 17.18], [-2.12, -11.02, 19.3], [0.0, -7.35, 19.3], [2.12, -6.12, 21.43], [0.0, -4.9, 21.43], [0.0, -9.8, 21.43], [-2.12, -8.57, 21.43], [-2.12, -11.02, 23.56], [0.0, -7.35, 23.56], [0.0, -4.9, 25.69], [2.12, -6.12, 25.69], [-2.12, -8.57, 25.69], [0.0, -9.8, 25.69], [4.23, -7.35, 27.85], [-0.0, -7.34, 27.8], [2.17, -6.09, 30.07], [0.0, -4.91, 29.96], [-0.02, -9.8, 29.88], [-2.13, -8.58, 29.98], [-0.02, -7.38, 31.88], [-4.18, -7.31, 6.93], [-2.18, -1.26, 8.62], [-0.03, -2.46, 8.61], [-4.19, -4.87, 8.76], [-2.11, -6.12, 8.75], [2.11, -3.68, 10.83], [-2.11, -3.67, 10.79], [0.0, -2.45, 12.92], [-2.12, -1.22, 12.92], [-2.12, -6.12, 12.92], [-4.24, -4.9, 12.92], [2.12, -3.67, 15.05], [-2.12, -3.67, 15.05], [-2.12, -1.22, 17.18], [0.0, -2.45, 17.18], [-4.24, -4.9, 17.18], [-2.12, -6.12, 17.18], [2.12, -3.67, 19.3], [-2.12, -3.67, 19.3], [0.0, -2.45, 21.43], [-2.12, -1.22, 21.43], [-2.12, -6.12, 21.43], [-4.24, -4.9, 21.43], [2.12, -3.67, 23.56], [-2.12, -3.67, 23.56], [-2.12, -1.22, 25.69], [0.0, -2.45, 25.69], [-4.24, -4.9, 25.69], [-2.12, -6.12, 25.69], [2.1, -3.68, 27.86], [-2.11, -3.65, 27.84], [0.06, -2.42, 30.11], [-2.12, -1.22, 30.13], [-2.14, -6.15, 29.89], [-4.26, -4.89, 29.82], [-2.2, -3.87, 31.96], [0.06, -14.66, 6.93], [2.06, -8.61, 8.62], [4.22, -9.81, 8.61], [0.06, -12.21, 8.76], [2.13, -13.46, 8.75], [6.35, -11.03, 10.83], [2.13, -11.01, 10.79], [4.24, -9.8, 12.92], [2.12, -8.57, 12.92], [2.12, -13.47, 12.92], [0.0, -12.25, 12.92], [0.0, 0.0, 15.05], [2.12, -11.02, 15.05], [2.12, -8.57, 17.18], [4.24, -9.8, 17.18], [0.0, -12.25, 17.18], [2.12, -13.47, 17.18], [0.0, 0.0, 19.3], [2.12, -11.02, 19.3], [4.24, -9.8, 21.43], [2.12, -8.57, 21.43], [2.12, -13.47, 21.43], [0.0, -12.25, 21.43], [0.0, 0.0, 23.56], [2.12, -11.02, 23.56], [2.12, -8.57, 25.69], [4.24, -9.8, 25.69], [0.0, -12.25, 25.69], [2.12, -13.47, 25.69], [6.34, -11.03, 27.87], [2.15, -11.02, 27.83], [4.32, -9.75, 30.06], [2.11, -8.54, 29.9], [2.11, -13.46, 29.99], [0.02, -12.24, 29.86], [2.06, -10.85, 31.96], [-1.87, -7.89, 53.55], [1.66, -6.66, 53.55], [-0.54, -2.84, 52.24], [-2.85, -6.19, 52.24], [-4.47, -3.39, 52.37], [1.08, -5.65, 52.37], [-2.76, -3.7, 52.42], [-0.63, -5.33, 52.42], [-5.05, -5.03, 52.42], [1.66, -4.01, 52.42], [1.63, -6.6, 51.01], [-1.84, -7.94, 51.01], [-0.26, -3.32, 50.09], [-3.12, -5.71, 50.09], [-2.1, -7.49, 48.81], [-1.29, -1.54, 48.81], [0.3, -4.3, 48.79], [-3.69, -4.72, 48.79], [1.99, -4.57, 48.79], [-5.38, -4.46, 48.79], [-0.3, -5.9, 48.79], [-3.09, -3.13, 48.79], [-3.12, -5.69, 47.5], [-0.27, -3.33, 47.5], [-1.86, -7.93, 46.59], [1.66, -6.61, 46.59], [-0.51, -2.89, 45.28], [-2.88, -6.14, 45.28], [-4.46, -3.38, 45.28], [1.07, -5.65, 45.28], [-2.77, -3.67, 45.28], [-0.62, -5.35, 45.28], [-5.06, -4.97, 45.28], [1.67, -4.06, 45.28], [1.65, -6.61, 43.98], [-1.86, -7.93, 43.98], [-0.27, -3.34, 43.06], [-3.12, -5.69, 43.06], [-2.1, -7.48, 41.76], [-1.28, -1.54, 41.76], [0.31, -4.3, 41.76], [-3.7, -4.73, 41.76], [2.01, -4.59, 41.76], [-5.39, -4.43, 41.76], [-0.29, -5.89, 41.76], [-3.1, -3.14, 41.76], [-3.12, -5.69, 40.45], [-0.27, -3.33, 40.45], [-1.86, -7.93, 39.54], [1.66, -6.61, 39.54], [-0.51, -2.91, 38.24], [-2.88, -6.13, 38.27], [-4.47, -3.39, 38.25], [1.07, -5.63, 38.26], [-2.78, -3.66, 38.25], [-0.62, -5.37, 38.27], [-5.08, -4.99, 38.22], [1.68, -4.04, 38.22], [1.61, -6.64, 36.94], [-1.82, -7.9, 36.93], [-0.31, -3.44, 35.98], [-3.1, -5.67, 36.03], [-2.21, -7.48, 34.84], [-1.23, -1.55, 34.81], [0.29, -4.3, 34.6], [-3.72, -4.75, 34.7], [2.02, -4.61, 34.65], [-5.43, -4.43, 34.71], [-0.24, -5.97, 34.31], [-3.13, -3.11, 34.42], [-3.09, -5.74, 33.46], [-0.31, -3.21, 33.43], [1.31, -13.4, 53.55], [-1.52, -1.15, 53.55], [2.64, -8.36, 52.24], [0.33, -11.7, 52.24], [-1.29, -8.9, 52.37], [4.26, -11.16, 52.37], [0.42, -9.21, 52.42], [2.55, -10.84, 52.42], [-1.87, -10.54, 52.42], [4.84, -9.52, 52.42], [-1.55, -1.09, 51.01], [1.34, -13.45, 51.01], [2.92, -8.83, 50.09], [0.06, -11.22, 50.09], [1.08, -13.0, 48.81], [1.89, -7.05, 48.81], [3.48, -9.81, 48.79], [-0.51, -10.23, 48.79], [5.17, -10.08, 48.79], [-2.2, -9.97, 48.79], [2.88, -11.41, 48.79], [0.1, -8.64, 48.79], [0.06, -11.2, 47.5], [2.91, -8.85, 47.5], [1.32, -13.44, 46.59], [-1.52, -1.1, 46.59], [2.67, -8.4, 45.28], [0.31, -11.65, 45.28], [-1.28, -8.89, 45.28], [4.25, -11.16, 45.28], [0.41, -9.18, 45.28], [2.56, -10.86, 45.28], [-1.88, -10.48, 45.28], [4.85, -9.57, 45.28], [-1.53, -1.1, 43.98], [1.32, -13.44, 43.98], [2.91, -8.85, 43.06], [0.07, -11.2, 43.06], [1.08, -12.99, 41.76], [1.9, -7.06, 41.76], [3.49, -9.81, 41.76], [-0.52, -10.24, 41.76], [5.19, -10.1, 41.76], [-2.21, -9.95, 41.76], [2.89, -11.4, 41.76], [0.08, -8.65, 41.76], [0.06, -11.2, 40.45], [2.91, -8.85, 40.45], [1.32, -13.44, 39.54], [-1.52, -1.1, 39.54], [2.67, -8.41, 38.27], [0.31, -11.63, 38.25], [-1.28, -8.9, 38.25], [4.26, -11.15, 38.25], [0.41, -9.17, 38.26], [2.57, -10.88, 38.25], [-1.89, -10.5, 38.22], [4.88, -9.55, 38.21], [-1.56, -1.15, 36.93], [1.35, -13.39, 36.94], [2.88, -8.87, 36.03], [0.09, -11.11, 35.99], [1.0, -13.0, 34.84], [2.0, -7.06, 34.86], [3.48, -9.81, 34.7], [-0.5, -10.24, 34.61], [5.19, -10.12, 34.69], [-2.23, -9.95, 34.65], [2.9, -11.45, 34.45], [0.02, -8.57, 34.33], [0.12, -11.32, 33.44], [2.85, -8.84, 33.46]], "largest_force_eV_per_A": 0.045}, "notes_on_the_results": {"warnings": ["Alone, the slab of SrCuAs has states deep in its gap, as a face that isn't fully reconstructed does. Its bare levels, the dipole and the work may therefore be far from a real surface's, and so may the line-up where the crystals hardly bond.", "In the slab of YVO₄, the elements' potentials have shifted from the bulk's by amounts that differ by 0.32 eV, and their mean places its edges.", "In r²SCAN's narrower gaps the two crystals' bands overlap, so charge that passes between them may make the offsets too small."]}, "run_times": ["structure search with the learned potential PET-MAD and D3 (252 atoms): 373 s on 16 vCPUs (AMD EPYC).", "r²SCAN+rVV10 potentials and edges of a bulk crystal in our DFT code, 2 runs (6 to 12 atoms): 8 to 9 s each on 16 vCPUs (AMD EPYC).", "HSE06 band edges of a bulk crystal in our DFT code, 2 runs (6 to 12 atoms): 10 to 21 s each on 16 vCPUs (AMD EPYC, Intel Xeon).", "r²SCAN+rVV10 relaxation of a slab in our DFT code, 2 runs (108 to 252 atoms): 1,472 to 25,330 s each on 16 vCPUs (Intel Xeon).", "r²SCAN+rVV10 single point of a slab in our DFT code (252 atoms): 6,321 s on 60 vCPUs (Intel Xeon).", "r²SCAN+rVV10 single point of a slab in our DFT code (108 atoms): 1,427 s on 16 vCPUs (Intel Xeon).", "r²SCAN+rVV10 relaxation of a slab in our DFT code (144 atoms): 226 s on 16 vCPUs (Intel Xeon).", "r²SCAN+rVV10 single point of a slab in our DFT code (144 atoms): 240 s on 16 vCPUs (Intel Xeon)."]}